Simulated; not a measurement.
{"subject": "Diffusion of Ti in place of Ni, with one Ni vacancy, along the Σ3 (111)[1-10] symmetric tilt boundary of NiAl (CsCl type)", "series": ["Vacancies, alone or with a guest, diffusing along the Σ3 (111)[1-10] symmetric tilt boundary of NiAl (CsCl type), in which the moving element changes", "Diffusion of Ti in place of Ni, with one Ni vacancy, along grain boundaries of NiAl (CsCl type), in which the boundary changes"], "method": "Plane-wave PAW r²SCAN, at a cutoff of 480 eV, with no spin–orbit coupling, zero-point energy, tunnelling or entropy. The periodic cell has 128 sites and one defect, 8.1 Å from its images. Its size is fixed, as are the atoms at its second boundary, 13.6 Å away. The perfect crystal's cell has 128 sites, and meshes that are about as dense. A learned potential proposed the defect's forms and the hops between them, some of several atoms at once, within about 4.5 Å of the boundary. An optimiser of ours then relaxed on r²SCAN's forces the forms that might be lowest, and the forms and saddles of the lowest routes, aiming at 0.03 eV/Å, on 6 k-points and with a Gaussian smearing of 0.25 eV. Those runs had no spin. It passed by those of the host's hops that the potential, corrected by the case's DFT results, put about 0.3 eV or more under their route's top. Hops in which atoms pass from site to site in a ring round the cell, or that take an antisite about half its width from the rest of the defect, were left out. Each relaxed hop was traced from end to end, in steps that move no atom by more than about 1 Å, so a short one may have no points but its ends and its top. No frequencies were calculated. Each energy is a single point on 35 k-points, with a search for lower electronic states, extrapolated from a smearing of 0.15 eV. There the program solves a few k-points and interpolates to the rest, and the search's trials take a coarser mesh. The other methods are such single points on r²SCAN's deciding structures, on 35 k-points, scaled to their own volume of NiAl: PBEsol (360 eV, lengths × 0.9993) and RPBE (360 eV, lengths × 1.0186). Lengths, charges and moments are r²SCAN's. A route is a chain of hops that carries Ti on without end, at least partly along the named direction, and its migration barrier is its highest point over that defect's lowest form. A guest and its vacancy or extra atom travel together, within about half the cell's width, so routes on which they part are left out. Of the host's atoms only Ni was sent from site to site, so forms and routes with antisites weren't sought, though any that turned up count. They could raise or lower the barrier. Each migration barrier counts from the lowest state in its own cell, so where the boundary binds the mover it can have a higher one than the crystal and still carry more.", "known_errors": "In random cases without a gap, a second search, twice as hard and on another potential, changed the easiest direction's value by 0.03 eV on average (2% of the mean value), and by over 0.1 eV in 4 of 32, and the other direction's by 0.02 eV on average (1% of the mean value), and by over 0.1 eV in 3 of 32. In tests, mostly of metals' grain boundaries, a new search in a cell of about twice the area changed the easiest direction's value by 0.15 eV on average (8% of the mean value), and by over 0.1 eV in 7 of 12, and the other direction's by 0.13 eV on average (6% of the mean value), and by over 0.1 eV in 3 of 11. One ordered boundary or interface at 0 K isn't a real one, which is more disordered and has many routes. ", "lab_check": "Too few measurements could be compared to pass or fail our migration barriers in conducting compounds. The mean error of r²SCAN was 1.56 eV for 3 loosely measured activation energies of guests in films of TiN (205% of their size, with all of ours too high). Such measurements disagree widely, and a film may have open gaps between its grains.", "clean_boundary": {"method": "r²SCAN", "crystal": "CsCl type", "sigma": 3, "disorientation_deg": 60.0, "energy_J_m2": 0.834, "excess_volume_A": 0.34, "roomiest_hole_radius_A": 1.94, "roomiest_hole_radius_in_the_bulk_A": 1.6, "repeat_in_coincidence_cells": 1, "found_by": "A search of 665 trials on interatomic potentials, ranked by the learned PET-MAD, varied the grains' slide, the boundary's number of atoms and its repeat, at the crystal's composition. r²SCAN relaxed the lowest candidates, and this is the lowest of those that ended soundly, or the simplest that ties with it."}, "doubts": ["At the boundary a lone Ni vacancy's lowest route passes through antisites in r²SCAN. Those weren't sought systematically beside the guest, so the guest's barrier may be too high, and its values don't compare with that vacancy's.", "Some of these results are doubtful; see the notes after them."], "in_the_perfect_crystal": [{"defect": "Ti in place of Ni, with one Ni vacancy", "searched": {"PET-MAD": {"starts": 20, "forms": 4, "paths": 14}, "r²SCAN": {"forms": 2, "paths": 2}}, "forms": [{"form": "A", "Ti": {"neighbours_A": {"Al": [2.6, 2.6, 2.61, 2.61, 2.61, 2.61, 2.62, 2.62], "Ni": [2.79, 2.79, 2.8, 2.81, 2.84, 2.85]}, "next_atom_beyond_those_A": 4.03, "Voronoi_volume_A3": 13.0, "from_the_nearest_Ni_site_A": 0.03, "Bader_charge_e": 0.93, "moment_muB": 0.74}, "emptiest_Ni_site_before_it_was_emptied": {"neighbours_A": {"Al": [2.48, 2.48, 2.48, 2.48, 2.48, 2.48, 2.48, 2.48], "Ni": [2.86, 2.86, 2.86, 2.86, 2.86, 2.86]}, "next_atom_beyond_those_A": 4.05, "Voronoi_volume_A3": 11.7}, "nearest_atom_to_that_site_now_A": 2.34, "Ti_to_that_A": 4.02, "over_the_lowest_form_eV": {"r²SCAN": 0.0}}, {"form": "B", "Ti": {"neighbours_A": {"Al": [2.58, 2.58, 2.58, 2.58, 2.62, 2.63, 2.63, 2.63], "Ni": [2.72, 2.78, 2.78, 2.79, 2.79]}, "next_atom_beyond_those_A": 4.0, "Voronoi_volume_A3": 13.0, "from_the_nearest_Ni_site_A": 0.12, "Bader_charge_e": 0.84, "moment_muB": 0.58}, "emptiest_Ni_site_before_it_was_emptied": {"neighbours_A": {"Al": [2.48, 2.48, 2.48, 2.48, 2.48, 2.48, 2.48, 2.48], "Ni": [2.86, 2.86, 2.86, 2.86, 2.86, 2.86]}, "next_atom_beyond_those_A": 4.05, "Voronoi_volume_A3": 11.7}, "nearest_atom_to_that_site_now_A": 2.42, "Ti_to_that_A": 2.99, "over_the_lowest_form_eV": {"r²SCAN": 0.55}}], "main_hops": [{"hop": 1, "between_forms": ["B", "B"], "atoms_that_move_A": [["Ti", 3.11]], "Ti_at_the_top": {"neighbours_A": {"Al": [2.44, 2.44, 2.44, 2.44]}, "next_atom_beyond_those_A": 3.17, "Voronoi_volume_A3": 16.7}, "top_over_its_two_ends_eV": {"r²SCAN": [1.26, 1.26]}, "top_over_the_lowest_form_eV": {"r²SCAN": 1.81}}, {"hop": 2, "between_forms": ["A", "B"], "atoms_that_move_A": [["Ni", 2.97]], "Ni_at_the_top": {"neighbours_A": {"Al": [2.18, 2.21, 2.33, 2.37]}, "next_atom_beyond_those_A": 2.84, "Voronoi_volume_A3": 15.3, "moment_muB": 0.06}, "top_over_its_two_ends_eV": {"r²SCAN": [2.87, 2.32]}, "top_over_the_lowest_form_eV": {"r²SCAN": 2.87}}], "lowest_route_in_any_direction": {"hops_in_a_repeat": 5, "repeat_A": 2.86, "highest_hop": 2, "migration_barrier_eV": {"r²SCAN": 2.87, "PBEsol": 2.73, "RPBE": 2.47}}}], "at_the_boundary": [{"defect": "Ti in place of Ni, with one Ni vacancy", "searched": {"PET-MAD": {"starts": 52, "forms": 40, "paths": 76}, "r²SCAN": {"forms": 6, "paths": 3}}, "forms": [{"form": "A", "Ti": {"height_A": 1.36, "neighbours_A": {"Ni": [2.5, 2.5, 2.55, 2.55, 2.84, 2.89], "Al": [2.8, 2.8, 2.82, 2.94, 2.99, 3.04]}, "next_atom_beyond_those_A": 3.3, "Voronoi_volume_A3": 14.8, "from_the_nearest_Ni_site_A": 2.13, "Bader_charge_e": 1.36}, "antisites": ["Al on Ni, 4.9 Å from the empty site", "Ti on Al, 2.4 Å from the empty site"], "element_of_the_empty_site": "Ni", "emptiest_Ni_site_before_it_was_emptied": {"height_A": 2.58, "neighbours_A": {"Al": [2.48, 2.48, 2.48, 2.52, 2.52, 2.52, 2.53, 2.58], "Ni": [2.72, 2.72, 2.72, 2.9, 2.9, 2.9]}, "next_atom_beyond_those_A": 4.05, "Voronoi_volume_A3": 11.9}, "nearest_atom_to_that_site_now_A": 0.17, "Ti_to_that_A": 2.83, "host_atoms_well_off_their_sites": 1, "over_the_lowest_form_eV": {"r²SCAN": 0.0}}, {"form": "B", "Ti": {"height_A": 1.59, "neighbours_A": {"Ni": [2.3, 2.4, 2.47, 2.57, 2.68], "Al": [2.62, 2.86, 2.91]}, "next_atom_beyond_those_A": 2.94, "Voronoi_volume_A3": 14.6, "from_the_nearest_Ni_site_A": 2.32, "Bader_charge_e": 1.33}, "antisites": ["Al on Ni, 4.0 Å from the empty site", "Ti on Al, 2.5 Å from the empty site"], "element_of_the_empty_site": "Ni", "emptiest_Ni_site_before_it_was_emptied": {"height_A": 2.58, "neighbours_A": {"Al": [2.48, 2.48, 2.48, 2.52, 2.52, 2.52, 2.53, 2.58], "Ni": [2.72, 2.72, 2.72, 2.9, 2.9, 2.9]}, "next_atom_beyond_those_A": 4.05, "Voronoi_volume_A3": 11.9}, "nearest_atom_to_that_site_now_A": 0.07, "Ti_to_that_A": 2.6, "host_atoms_well_off_their_sites": 1, "over_the_lowest_form_eV": {"r²SCAN": 0.82}}, {"form": "C", "Ti": {"height_A": 0.02, "neighbours_A": {"Al": [2.41, 2.41, 2.59, 2.63, 2.63], "Ni": [2.54, 2.54, 2.55, 2.55, 2.55, 2.64]}, "next_atom_beyond_those_A": 3.45, "Voronoi_volume_A3": 12.0, "from_the_nearest_Ni_site_A": 2.58, "Bader_charge_e": 0.9}, "emptiest_Ni_site_before_it_was_emptied": {"height_A": 2.58, "neighbours_A": {"Al": [2.48, 2.48, 2.48, 2.52, 2.52, 2.52, 2.53, 2.58], "Ni": [2.72, 2.72, 2.72, 2.9, 2.9, 2.9]}, "next_atom_beyond_those_A": 4.05, "Voronoi_volume_A3": 11.9}, "nearest_atom_to_that_site_now_A": 2.27, "Ti_to_that_A": 3.52, "over_the_lowest_form_eV": {"r²SCAN": 2.42}}], "main_hops": [{"hop": 1, "between_forms": ["B", "C"], "atoms_that_move_A": [["Al", 2.32], ["Ti", 1.62]], "Ti_at_the_top": {"height_A": 0.17, "neighbours_A": {"Al": [2.43, 2.48, 2.58, 2.61, 2.69], "Ni": [2.45, 2.57, 2.62, 2.62, 2.64, 2.65, 3.1]}, "next_atom_beyond_those_A": 3.63, "Voronoi_volume_A3": 12.5, "Bader_charge_e": 1.01}, "top_over_its_two_ends_eV": {"r²SCAN": [1.74, 0.15]}, "top_over_the_lowest_form_eV": {"r²SCAN": 2.57}}, {"hop": 2, "between_forms": ["one that isn't listed", "one that isn't listed"], "atoms_that_move_A": [["Ni", 3.0]], "Ni_at_the_top": {"height_A": 2.74, "neighbours_A": {"Al": [2.25, 2.25, 2.25]}, "next_atom_beyond_those_A": 2.56, "Voronoi_volume_A3": 13.7}, "top_over_the_lowest_form_eV": {"r²SCAN": 2.57}}], "lowest_route_along_[1-10]": {"hops_in_a_repeat": 10, "repeat_A": {"[1-10]": 2.02, "[11-2]": 3.51}, "highest_hop": 2, "migration_barrier_eV": {"r²SCAN": 2.57, "PBEsol": 2.4, "RPBE": 2.16}}, "lowest_route_along_[11-2]": {"hops_in_a_repeat": 10, "repeat_A": {"[1-10]": 2.02, "[11-2]": 3.51}, "highest_hop": 2, "migration_barrier_eV": {"r²SCAN": 2.57, "PBEsol": 2.4, "RPBE": 2.16}}}], "result": {"in the perfect crystal": {"migration_barrier_eV": {"r²SCAN": 2.87, "PBEsol": 2.73, "RPBE": 2.47}}, "along [1-10]": {"migration_barrier_eV": {"r²SCAN": 2.57, "PBEsol": 2.4, "RPBE": 2.16}}, "along [11-2]": {"migration_barrier_eV": {"r²SCAN": 2.57, "PBEsol": 2.4, "RPBE": 2.16}}, "segregation_energy_eV_negative_if_bound": {"r²SCAN": -1.27, "PBEsol": -1.13, "RPBE": -1.06}, "easiest_top_over_the_lowest_state_in_the_perfect_crystal_eV": {"r²SCAN": 1.31, "PBEsol": 1.27, "RPBE": 1.11}, "easiest_direction_less_the_perfect_crystal_eV": {"r²SCAN": -0.3, "PBEsol": -0.33, "RPBE": -0.31}, "agreement": "The methods agree on the sign. In r²SCAN, PBEsol and RPBE the migration barrier is lower along the boundary. They span 0.03 eV, or 9% of the largest.", "with_the_segregation_energy_counted": {"about": "That difference plus the segregation energy is the change in the activation energy of the flux that this defect carries, while it's dilute and in equilibrium with the perfect crystal. A strongly bound one soon fills its sites, and then gains less. Another defect may carry more.", "easiest_direction_less_the_perfect_crystal_eV": {"r²SCAN": -1.56, "PBEsol": -1.46, "RPBE": -1.36}, "agreement": "The methods agree on the sign. In r²SCAN, PBEsol and RPBE that flux has a lower activation energy along the boundary. They span 0.20 eV, or 13% of the largest."}, "log10_rates": {"about": "The common logarithm of (kT/h) exp(−E/kT), per second, with that migration barrier as E. The prefactor is assumed, and entropies and correlation are left out, so it may be off by a few powers of ten. It's for a defect that is already there.", "at_100_C": {"easiest direction": {"r²SCAN": -21.8, "PBEsol": -19.5, "RPBE": -16.3, "spread": 5.5}, "perfect crystal": {"r²SCAN": -25.9, "PBEsol": -24.0, "RPBE": -20.5, "spread": 5.4}}, "at_400_C": {"easiest direction": {"r²SCAN": -6.1, "PBEsol": -4.8, "RPBE": -3.0, "spread": 3.1}, "perfect crystal": {"r²SCAN": -8.3, "PBEsol": -7.3, "RPBE": -5.3, "spread": 3.0}}}}, "structures": {"of": "Ti in place of Ni, with one Ni vacancy, at the boundary, relaxed in r²SCAN", "cell_A": [[8.0999, 0.0, 0.0], [4.05, 7.0148, 0.0], [0.0, 0.0, 27.1272]], "boundary_at_z_A": 13.56, "symbols": "Al Al Al Al Al Al Al Al Al Al Al Al Ni Ni Ni Ni Ni Ni Ni Ni Al Al Al Al Al Al Al Al Al Al Al Al Al Al Al Al Al Al Al Al Al Al Al Al Al Al Al Al Al Al Al Al Al Al Al Al Al Al Al Al Al Al Al Al Al Al Al Al Al Al Al Al Ni Ni Ni Ni Ni Ni Ni Ni Ni Ni Ni Ni Ni Ni Ni Ni Ni Ni Ni Ni Ni Ni Ni Ni Ni Ni Ni Ni Ni Ni Ni Ni Ni Ni Ni Ni Ni Ni Ni Ni Ni Ni Ni Ni Ni Ni Ni Ni Ni Ni Ni Ni Ni Ni Ti", "lowest_form_A": [[1.01, 0.58, 0.0], [3.04, 1.75, 1.76], [3.04, 1.75, 25.37], [3.04, 4.09, 0.0], [5.06, 5.26, 1.76], [5.06, 5.26, 25.37], [5.06, 0.58, 0.0], [7.09, 1.75, 1.76], [7.09, 1.75, 25.37], [7.09, 4.09, 0.0], [9.11, 5.26, 1.76], [9.11, 5.26, 25.37], [5.06, 2.92, 1.18], [5.06, 2.92, 25.95], [7.09, 6.43, 1.18], [7.09, 6.43, 25.95], [9.11, 2.92, 1.18], [9.11, 2.92, 25.95], [11.14, 6.43, 1.18], [11.14, 6.43, 25.95], [5.07, 2.93, 3.53], [1.02, 0.59, 5.12], [3.05, 1.76, 6.83], [5.04, 2.94, 8.46], [0.96, 0.6, 10.01], [3.08, 2.17, 12.14], [5.27, 2.78, 13.63], [3.04, 1.81, 15.26], [1.0, 0.6, 17.08], [5.05, 2.94, 18.67], [3.04, 1.76, 20.32], [1.02, 0.58, 22.0], [5.06, 2.92, 23.6], [7.09, 6.43, 3.53], [3.04, 4.1, 5.12], [5.08, 5.27, 6.82], [7.1, 6.44, 8.44], [3.08, 4.12, 10.12], [7.14, 6.46, 11.14], [7.11, 6.44, 13.71], [4.99, 5.22, 15.24], [3.03, 4.09, 16.94], [7.08, 6.43, 18.66], [5.06, 5.26, 20.31], [3.04, 4.09, 21.99], [7.09, 6.43, 23.59], [9.12, 2.93, 3.53], [5.07, 0.59, 5.11], [7.1, 1.76, 6.73], [9.16, 2.95, 8.47], [5.15, 0.64, 9.99], [7.12, 1.77, 11.7], [8.93, 2.82, 13.61], [7.1, 1.76, 15.46], [5.07, 0.59, 17.1], [9.13, 2.93, 18.65], [7.09, 1.76, 20.38], [5.06, 0.58, 22.01], [9.11, 2.92, 23.6], [11.14, 6.43, 3.53], [7.1, 4.1, 5.12], [9.12, 5.27, 6.83], [11.14, 6.4, 8.46], [7.08, 4.04, 10.01], [9.49, 5.09, 12.14], [11.12, 6.69, 13.62], [9.16, 5.24, 15.26], [7.1, 4.08, 17.08], [11.14, 6.41, 18.67], [9.11, 5.26, 20.32], [7.09, 4.1, 22.0], [11.14, 6.43, 23.6], [1.01, 0.59, 2.58], [3.04, 1.76, 4.3], [5.05, 2.94, 5.98], [1.0, 0.6, 7.59], [3.04, 1.77, 9.48], [1.1, 0.62, 12.34], [1.01, 0.55, 14.75], [5.05, 2.92, 16.16], [3.04, 1.77, 17.8], [1.0, 0.6, 19.53], [5.06, 2.93, 21.14], [3.04, 1.76, 22.82], [1.01, 0.58, 24.54], [3.04, 4.09, 2.59], [5.07, 5.26, 4.31], [7.1, 6.44, 6.0], [3.05, 4.1, 7.6], [5.06, 5.26, 9.37], [5.11, 2.92, 10.99], [3.04, 4.09, 14.17], [7.09, 6.43, 16.16], [5.04, 5.25, 17.76], [3.04, 4.09, 19.5], [7.09, 6.43, 21.12], [5.06, 5.26, 22.83], [3.04, 4.09, 24.54], [5.06, 0.59, 2.58], [7.1, 1.76, 4.27], [9.14, 2.94, 6.01], [5.09, 0.6, 7.57], [7.11, 1.77, 9.16], [9.14, 2.94, 10.97], [5.02, 0.56, 12.33], [5.07, 0.59, 14.77], [9.14, 2.94, 16.09], [7.08, 1.75, 17.97], [5.07, 0.59, 19.54], [9.12, 2.93, 21.14], [7.09, 1.76, 22.84], [5.06, 0.58, 24.54], [7.09, 4.09, 2.58], [9.12, 5.26, 4.3], [11.15, 6.42, 5.98], [7.09, 4.08, 7.59], [9.13, 5.26, 9.47], [11.16, 6.47, 10.99], [7.17, 4.15, 12.34], [7.05, 4.11, 14.75], [11.13, 6.43, 16.16], [9.13, 5.26, 17.8], [7.09, 4.08, 19.53], [11.14, 6.42, 21.14], [9.12, 5.26, 22.82], [7.09, 4.09, 24.54], [4.88, 5.15, 12.2]], "top_of_the_easiest_route_A": [[1.01, 0.58, 0.0], [3.04, 1.75, 1.76], [3.04, 1.75, 25.37], [3.04, 4.09, 0.0], [5.06, 5.26, 1.76], [5.06, 5.26, 25.37], [5.06, 0.58, 0.0], [7.09, 1.75, 1.76], [7.09, 1.75, 25.37], [7.09, 4.09, 0.0], [9.11, 5.26, 1.76], [9.11, 5.26, 25.37], [5.06, 2.92, 1.18], [5.06, 2.92, 25.95], [7.09, 6.43, 1.18], [7.09, 6.43, 25.95], [9.11, 2.92, 1.18], [9.11, 2.92, 25.95], [11.14, 6.43, 1.18], [11.14, 6.43, 25.95], [5.06, 2.93, 3.5], [1.01, 0.59, 5.12], [3.0, 1.76, 6.76], [5.03, 2.94, 8.3], [0.95, 0.62, 10.04], [2.99, 1.42, 11.72], [5.17, 2.87, 13.64], [3.1, 1.75, 15.38], [1.05, 0.57, 17.15], [5.1, 2.91, 18.69], [3.07, 1.74, 20.37], [1.03, 0.58, 22.04], [5.07, 2.92, 23.61], [7.08, 6.44, 3.54], [3.03, 4.1, 5.09], [5.04, 5.29, 6.76], [7.12, 6.42, 8.56], [2.53, 4.39, 9.99], [5.33, 5.48, 11.73], [7.1, 6.43, 13.62], [5.11, 5.22, 15.38], [3.08, 4.07, 17.09], [7.12, 6.42, 18.71], [5.09, 5.25, 20.37], [3.06, 4.08, 22.03], [7.1, 6.43, 23.61], [9.11, 2.92, 3.52], [5.05, 0.59, 5.07], [7.1, 1.75, 6.7], [9.05, 2.94, 8.4], [5.09, 0.61, 9.92], [7.1, 1.75, 11.71], [9.11, 2.74, 13.67], [7.13, 1.74, 15.41], [5.11, 0.57, 17.11], [9.15, 2.91, 18.72], [7.11, 1.74, 20.38], [5.08, 0.58, 22.03], [9.12, 2.92, 23.61], [11.14, 6.43, 3.52], [7.08, 4.11, 5.07], [9.09, 5.28, 6.81], [11.1, 6.48, 8.4], [7.09, 4.06, 9.93], [9.33, 5.14, 12.71], [11.3, 6.53, 13.67], [9.16, 5.24, 15.49], [7.12, 4.07, 17.11], [11.17, 6.41, 18.71], [9.14, 5.25, 20.39], [7.11, 4.08, 22.03], [11.15, 6.42, 23.61], [1.01, 0.58, 2.58], [3.03, 1.77, 4.28], [5.04, 2.94, 5.92], [1.03, 0.58, 7.66], [2.99, 1.93, 9.26], [0.95, 0.62, 12.43], [1.1, 0.54, 14.82], [5.1, 2.91, 16.15], [3.08, 1.74, 17.89], [1.04, 0.57, 19.58], [5.09, 2.91, 21.16], [3.05, 1.75, 22.85], [1.02, 0.58, 24.56], [3.03, 4.1, 2.56], [5.05, 5.26, 4.28], [7.1, 6.43, 6.04], [2.99, 4.12, 7.58], [4.89, 5.21, 9.26], [8.26, 5.76, 10.83], [3.27, 3.97, 12.3], [3.0, 4.12, 14.67], [7.12, 6.42, 16.2], [5.1, 5.24, 17.89], [3.07, 4.08, 19.56], [7.11, 6.42, 21.17], [5.08, 5.26, 22.85], [3.04, 4.09, 24.55], [5.06, 0.58, 2.57], [7.09, 1.75, 4.25], [9.12, 2.96, 5.95], [5.05, 0.63, 7.48], [7.03, 1.79, 9.14], [9.16, 2.92, 11.11], [5.13, 0.59, 12.35], [5.11, 0.5, 14.74], [9.16, 2.89, 16.21], [7.13, 1.74, 17.91], [5.09, 0.57, 19.56], [9.14, 2.91, 21.18], [7.1, 1.75, 22.85], [5.07, 0.58, 24.55], [7.09, 4.1, 2.57], [9.11, 5.26, 4.26], [11.11, 6.41, 5.95], [7.04, 4.08, 7.48], [11.16, 6.4, 11.1], [7.12, 4.04, 12.35], [7.18, 4.1, 14.74], [11.2, 6.41, 16.21], [9.15, 5.25, 17.93], [7.12, 4.08, 19.56], [11.16, 6.42, 21.18], [9.13, 5.25, 22.85], [7.09, 4.09, 24.55], [4.85, 3.05, 10.95]]}, "notes_on_the_results": {"doubts": ["For Ti in place of Ni, with one Ni vacancy, at the boundary: its lowest form has an atom on another element's site, and might come apart. Such forms weren't sought systematically, so other cells may have one that was missed. In r²SCAN, at the relaxations' settings, it lies 0.49 eV under the lowest relaxed form with none, from which its barriers would be that much lower. The relaxed hops of its routes don't pass that form, so its barriers assume equilibrium between the forms, and leaving it may take more.", "For Ti in place of Ni, with one Ni vacancy, at the boundary: its route along [1-10] passes a form with an atom on another element's site, and such routes weren't sought systematically.", "For Ti in place of Ni, with one Ni vacancy, at the boundary: its route along [11-2] passes a form with an atom on another element's site, and such routes weren't sought systematically."]}, "run_times": ["search for forms and paths on the learned potential PET-MAD (127 atoms): 857 s on 16 vCPUs (Intel Xeon).", "force constants on the learned potential PET-MAD, from which DFT's optimiser starts, 4 runs (127 atoms): 56 to 102 s each on 8 vCPUs (AMD EPYC).", "r²SCAN relaxations of forms, paths and saddles in the DFT code, 5 runs (127 atoms): 9 to 48 s each on one H100.", "search for forms and paths on the learned potential PET-MAD, 8 runs (127 atoms): 3 to 653 s each on 8 vCPUs (AMD EPYC, Intel Xeon).", "r²SCAN single point, with a search for lower electronic states, in the DFT code, 9 runs (127 atoms): 36 to 73 s each on one H100.", "PBEsol stresses of the perfect crystal, for its lattice, in the DFT code (2 atoms): 5 s on 16 vCPUs (AMD EPYC).", "PBEsol single point, with a search for lower electronic states, in the DFT code, 5 runs (127 atoms): 19 to 25 s each on one H100.", "RPBE stresses of the perfect crystal, for its lattice, in the DFT code (2 atoms): 7 s on 16 vCPUs (AMD EPYC).", "RPBE single point, with a search for lower electronic states, in the DFT code, 6 runs (127 to 128 atoms): 18 to 30 s each on one H100.", "r²SCAN single point, with a search for lower electronic states, in the DFT code, 2 runs (128 atoms): 32 to 71 s each on one H200.", "PBEsol single point, with a search for lower electronic states, in the DFT code, 2 runs (128 atoms): 18 to 24 s each on one H200.", "RPBE single point, with a search for lower electronic states, in the DFT code (128 atoms): 21 s on one H200.", "r²SCAN relaxations of forms, paths and saddles in the DFT code, 4 runs (127 atoms): 336 to 1,041 s each on 8 vCPUs (AMD EPYC 9755)."]}